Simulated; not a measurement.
{"formula": "Ca2PaIr2", "space_group": "C2/c", "property": "orbital make-up of the electronic states", "method": {"name": "r²SCAN, with Löwdin's projections of the states", "program": "our DFT code", "known_error": "In our tests on 61 crystals, our DFT code and VASP agreed within 0.05 eV on a centre and 1 point on a share nine times in ten, but another choice of orbitals often changes a share by 10 to 60% of itself, and typically moves a centre by 0.1 eV, or by 0.3 for an early metal's d and 0.7 for a metal's p."}, "notes": ["Our DFT code projects the states on free atoms' orbitals, made orthogonal by Löwdin's method, and our own script averages over energy, so counts and shares are approximate.", "A shell's centre is the mean energy of the middle 80% of its filled states, over all its element's atoms, and its marks are the means around their 10% and 90% points. Its count includes its share of the bonds, so a formally empty shell has one too.", "Energies are from the Fermi level, and states are counted down to −12 eV, or −17 for Pa 6d. A shell may have gaps between its marks, so its centre is a mean and needn't be a level. Weight in a distant band can pull a mark far out, and the centre too.", "In reality the 5f states of Pa are much changed by spin–orbit coupling and by correlation, which are left out, so their figures are only a rough guide.", "Densities of states are of both spins, and are converged to about 5%, except beside narrow peaks and in dips. Those at the Fermi level are averaged over about 0.1 eV, so beside a steep edge they take in its tail.", "The rest of the states lies in shells that aren't named, such as most elements' outer s, or in no orbital, as between the atoms. Most metals' empty p shells aren't projected on, so their neighbours' counts and shares take in part of that weight.", "The empty d shell of Ca is projected on for the shares, and not for the counts.", "The d shells of Ca and Pa are wide enough to take in part of the neighbours' states, so their weight in the filled states and at the Fermi level can be too high.", "These states are calculated without spin–orbit coupling, which would split Ir 5d.", "The remaining notes are on the crystal's structure and ground state.", "Few compounds of Pa have been made, so a missing competing phase is likelier than usual.", "DFT can miss strong correlation in the 5f bands of protactinium, so the real states at the Fermi level may be quite different."], "structure": {"cell": {"a": 11.053, "b": 6.344, "c": 7.229, "beta": 98.71}, "sites": [["Ca", "8f", 0.1533, 0.1118, 0.1442], ["Pa", "4e", 0, 0.5666, 0.25], ["Ir", "8f", 0.1482, 0.35, 0.513]], "relaxed_in": "r²SCAN", "starting_structure": "a guess, made by putting other elements into another crystal's structure, and relaxing or resizing it with learned potentials"}, "values": {"filled_shells": {"Pa 6d": {"electrons_per_atom": 3.5, "centre_eV": -2.71, "lower_mark_eV": -4.6, "upper_mark_eV": -0.6}, "Pa 5f": {"electrons_per_atom": 1.7, "centre_eV": -1.99, "lower_mark_eV": -3.7, "upper_mark_eV": -0.4}, "Ir 5d": {"electrons_per_atom": 8.1, "centre_eV": -3.01, "lower_mark_eV": -4.4, "upper_mark_eV": -1.8}}, "states_at_the_fermi_level_per_eV_per_atom": 0.44, "mean_states_per_eV_per_atom_in_ranges_from_the_fermi_level": {"−1.5 to 0 eV": 0.52, "−0.3 to 0 eV": 0.51, "0 to 0.3 eV": 0.47, "0 to 1.5 eV": 1.68}, "shares_at_the_fermi_level_percent": {"Pa 6d": 23, "Ca 3d": 23, "Pa 5f": 21, "Ir 5d": 8, "the rest": 24}, "states_at_the_fermi_level_per_eV_per_atom_of_its_element": {"Ca 3d": 0.26, "Pa 6d": 0.52, "Pa 5f": 0.47, "Ir 5d": 0.092}}, "ground_state": {"method": "r²SCAN", "program": "our DFT code", "energy_above_hull_meV_per_atom": 0, "magnetic_order": "none"}, "notes_on_the_results": {"notes": ["Within 1.5 eV of the Fermi level the density of states, per eV and atom and averaged over about 0.1 eV, is highest (3.23) at +1.35 eV. Within 1.5 eV of the Fermi level it is lowest (0.35) at −0.55 eV."]}, "run_times": {"this_property": ["Our DFT code, r²SCAN single point with density of states, 2 runs (10 atoms, 245 k-points, 1,296-point k-mesh for the density of states): 61 to 65 s each on 16 vCPUs (Intel Xeon).", "Of these, the runs added for the analysis of the shells (methods run: r²SCAN) used 16 vCPU-minutes.", "Of these, the runs added for the analysis of the Fermi level (methods run: r²SCAN) used 17 vCPU-minutes.", "A calculation may also rest on runs that weren't added for it."]}}